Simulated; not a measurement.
{"series": "Adsorption of fluorinating gases on bare α-Al₂O₃(0001)", "what_changes": "the gas", "about": "These values are gathered from the members' own records, and the series may have further members that aren't given here. A pair of members is compared in the methods that have both. The methods disagree on it if two put it in opposite orders, each by more than any stated margin, and it's otherwise too close to tell if one is within that margin. Signs are counted likewise. A percentage is null where the mean size is within the margin. Agreement between methods doesn't show that they're right.", "quantities": [{"quantity": "adsorption energy, in eV", "methods_and_checks": ["Plane-wave PAW DFT, with one adsorbate in a periodic slab's cell. A learned potential proposed the poses, r²SCAN+rVV10 relaxed the best, and the other functionals took its lowest structure, which they relaxed again on metals and left as it was elsewhere, so another form may be lower in them. Each value is for the lowest structure found in which the adsorbate stays whole, counted from the clean slab and the free adsorbate, and is negative for binding. A member that reacted in every start, or in effect in its lowest structure, is missing. Reactions weren't searched for and no barrier was calculated, so a member with no remark on a lower product may be only metastable too. Members can also differ in their cell, as each one's coverage shows, and unlike surfaces in their slab's thickness and in how fully they're ended."], "members": [{"member": "NF3", "note": "0.7 per nm²; N bonded to the surface's Al at 2.15 Å; the search also met a lower product of a reaction, at -6.69 eV in r²SCAN+rVV10; its class is unchecked against measurements", "r²SCAN+rVV10": -0.6, "rev-vdW-DF2": -0.46, "RPBE-D3": -0.34, "HSE06-D3": -0.56, "ωB97M-V": -0.57}, {"member": "SF4", "note": "0.7 per nm²; F bonded to the surface's Al at 1.78 Å, with 1 S–F bond much stretched; the search also met a lower product of a reaction, at -2.05 eV in r²SCAN+rVV10; its class is unchecked against measurements; its own record has a doubt", "r²SCAN+rVV10": -1.98, "rev-vdW-DF2": -1.84, "RPBE-D3": -1.6, "HSE06-D3": -1.66, "ωB97M-V": -1.68}, {"member": "SF6", "note": "0.7 per nm²; F bonded to the surface's Al at 2.03 Å; its class is unchecked against measurements", "r²SCAN+rVV10": -0.47, "rev-vdW-DF2": -0.33, "RPBE-D3": -0.29, "HSE06-D3": -0.42, "ωB97M-V": -0.44}, {"member": "ClF3", "note": "0.7 per nm²; F bonded to the surface's Al at 1.83 Å; the search also met a lower product of a reaction, at -4.70 eV in r²SCAN+rVV10; its class is unchecked against measurements", "r²SCAN+rVV10": -1.26, "rev-vdW-DF2": -1.08, "RPBE-D3": -0.94, "HSE06-D3": -1.11, "ωB97M-V": -1.21}, {"member": "XeF2", "note": "0.7 per nm²; F bonded to the surface's Al at 1.79 Å; the search also met a lower product of a reaction, at -4.07 eV in r²SCAN+rVV10; its class is unchecked against measurements", "r²SCAN+rVV10": -1.52, "rev-vdW-DF2": -1.35, "RPBE-D3": -1.27, "HSE06-D3": -1.52, "ωB97M-V": -1.5}], "agreement": {"margin": 0.05, "all methods": {"on_each_member's_sign": {"agree": 5, "disagree": 0}, "on_each_pair's_order": {"agree": 9, "disagree": 0, "too_close_to_tell": 1}}, "rev-vdW-DF2 against r²SCAN+rVV10": {"on_each_member's_sign": {"agree": 5, "disagree": 0}, "on_each_pair's_order": {"agree": 10, "disagree": 0}, "mean_difference": 0.154, "mean_absolute_difference_as_percent_of_the_mean_size": 13.2, "mean_absolute_difference_in_changes_between_members_as_percent_of_their_mean_size": 2.8}, "RPBE-D3 against r²SCAN+rVV10": {"on_each_member's_sign": {"agree": 5, "disagree": 0}, "on_each_pair's_order": {"agree": 9, "disagree": 0, "too_close_to_tell": 1}, "mean_difference": 0.278, "mean_absolute_difference_as_percent_of_the_mean_size": 23.8, "mean_absolute_difference_in_changes_between_members_as_percent_of_their_mean_size": 11.9}, "HSE06-D3 against r²SCAN+rVV10": {"on_each_member's_sign": {"agree": 5, "disagree": 0}, "on_each_pair's_order": {"agree": 10, "disagree": 0}, "mean_difference": 0.112, "mean_absolute_difference_as_percent_of_the_mean_size": 9.6, "mean_absolute_difference_in_changes_between_members_as_percent_of_their_mean_size": 19.0}, "ωB97M-V against r²SCAN+rVV10": {"on_each_member's_sign": {"agree": 5, "disagree": 0}, "on_each_pair's_order": {"agree": 10, "disagree": 0}, "mean_difference": 0.086, "mean_absolute_difference_as_percent_of_the_mean_size": 7.4, "mean_absolute_difference_in_changes_between_members_as_percent_of_their_mean_size": 14.7}}}]}